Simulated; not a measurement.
{"series": "Wet etching by F⁻, with 6 further water molecules: Si(SiH₃)–SiH₃, with H or OH on the centre", "what_changes": "the number of OH groups on the centre", "about": "These values are gathered from the members' own records, and the series may have further members that aren't given here. A pair of members is compared in the methods that have both. The methods disagree on it if two put it in opposite orders, each by more than any stated margin, and it's otherwise too close to tell if one is within that margin. Signs are counted likewise. A percentage is null where the mean size is within the margin. Agreement between methods doesn't show that they're right.", "quantities": [{"quantity": "the free-energy barrier at 25 °C, in kJ/mol, as the largest rise from the separate reactants, their complex or an intermediate", "methods_and_checks": ["Each cluster is a free molecule, whose name gives the bond that breaks after a dash, or as atoms 1 and 2 of its SMILES, and one step's rate isn't a film's etch rate. The functionals' values are def2-TZVPD single points by PySCF 2.15.1, in SMD water unless another continuum is named, on B3LYP-D4's structures, which a learned potential proposed, and with B3LYP-D4's vibrations. Any CCSD(T) is Psi4 1.11's DLPNO, with MP2's correction to the basis limit and ωB97M-V's solvation. The separate reactants are the cluster alone, and the etchant with its waters, each at 1 mol/L but for water, which is pure. Every method's barrier is along the path whose top is the lowest found by ωB97M-V, though it may start from a minimum beside that path, and every method's highest free energy is on that same path, which needn't be the lowest by the other methods. These calculations missed their check against measurements. ωB97M-V's barriers are 13 kJ/mol (17%) off on average for molecules in water, and order 49 of 53 clearly different pairs rightly, but its differences are about as far off as the measured ones are large. Against films' etch rates it's 27 kJ/mol (30%) off for Si, Ge and their compounds, and 44 (54%) too low for metals' oxides. It orders only 24 of 35 clear pairs of films rightly, and wrongly makes nitride faster than silica in dilute HF, and Ge slower than Si in H₂O₂."], "members": [{"member": "SiH₂(SiH₃)–SiH₃", "note": "Associative.", "ωB97M-V": 119.3, "PBE0-D3(BJ)": 122.5, "r²SCAN-D4": 124.4, "LC-ωPBE-D3(BJ)": 137.1, "ωB97M-V in C-PCM": 104.5}, {"member": "Si(SiH₃)(OH)₂–SiH₃", "note": "Associative.", "ωB97M-V": 53.4, "PBE0-D3(BJ)": 52.8, "r²SCAN-D4": 50.6, "LC-ωPBE-D3(BJ)": 76.5, "ωB97M-V in C-PCM": 39.0}], "agreement": {"margin": 4.0, "all methods": {"on_each_member's_sign": {"agree": 2, "disagree": 0}, "on_each_pair's_order": {"agree": 1, "disagree": 0}}, "PBE0-D3(BJ) against ωB97M-V": {"on_each_member's_sign": {"agree": 2, "disagree": 0}, "on_each_pair's_order": {"agree": 1, "disagree": 0}, "mean_difference": 1.3, "mean_absolute_difference_as_percent_of_the_mean_size": 2.2, "mean_absolute_difference_in_changes_between_members_as_percent_of_their_mean_size": 5.8}, "r²SCAN-D4 against ωB97M-V": {"on_each_member's_sign": {"agree": 2, "disagree": 0}, "on_each_pair's_order": {"agree": 1, "disagree": 0}, "mean_difference": 1.15, "mean_absolute_difference_as_percent_of_the_mean_size": 4.6, "mean_absolute_difference_in_changes_between_members_as_percent_of_their_mean_size": 12.0}, "LC-ωPBE-D3(BJ) against ωB97M-V": {"on_each_member's_sign": {"agree": 2, "disagree": 0}, "on_each_pair's_order": {"agree": 1, "disagree": 0}, "mean_difference": 20.4, "mean_absolute_difference_as_percent_of_the_mean_size": 23.7, "mean_absolute_difference_in_changes_between_members_as_percent_of_their_mean_size": 8.0}, "ωB97M-V in C-PCM against ωB97M-V": {"on_each_member's_sign": {"agree": 2, "disagree": 0}, "on_each_pair's_order": {"agree": 1, "disagree": 0}, "mean_difference": -14.6, "mean_absolute_difference_as_percent_of_the_mean_size": 16.9, "mean_absolute_difference_in_changes_between_members_as_percent_of_their_mean_size": 0.6}}}, {"quantity": "the path's highest free energy above the separate reactants at 25 °C, in kJ/mol", "methods_and_checks": ["Each cluster is a free molecule, whose name gives the bond that breaks after a dash, or as atoms 1 and 2 of its SMILES, and one step's rate isn't a film's etch rate. The functionals' values are def2-TZVPD single points by PySCF 2.15.1, in SMD water unless another continuum is named, on B3LYP-D4's structures, which a learned potential proposed, and with B3LYP-D4's vibrations. Any CCSD(T) is Psi4 1.11's DLPNO, with MP2's correction to the basis limit and ωB97M-V's solvation. The separate reactants are the cluster alone, and the etchant with its waters, each at 1 mol/L but for water, which is pure. Every method's barrier is along the path whose top is the lowest found by ωB97M-V, though it may start from a minimum beside that path, and every method's highest free energy is on that same path, which needn't be the lowest by the other methods. These calculations missed their check against measurements. ωB97M-V's barriers are 13 kJ/mol (17%) off on average for molecules in water, and order 49 of 53 clearly different pairs rightly, but its differences are about as far off as the measured ones are large. Against films' etch rates it's 27 kJ/mol (30%) off for Si, Ge and their compounds, and 44 (54%) too low for metals' oxides. It orders only 24 of 35 clear pairs of films rightly, and wrongly makes nitride faster than silica in dilute HF, and Ge slower than Si in H₂O₂."], "members": [{"member": "SiH₂(SiH₃)–SiH₃", "ωB97M-V": 119.3, "PBE0-D3(BJ)": 122.5, "r²SCAN-D4": 124.4, "LC-ωPBE-D3(BJ)": 137.1, "ωB97M-V in C-PCM": 104.5}, {"member": "Si(SiH₃)(OH)₂–SiH₃", "ωB97M-V": 53.4, "PBE0-D3(BJ)": 52.8, "r²SCAN-D4": 50.6, "LC-ωPBE-D3(BJ)": 76.5, "ωB97M-V in C-PCM": 39.0}], "agreement": {"margin": 4.0, "all methods": {"on_each_member's_sign": {"agree": 2, "disagree": 0}, "on_each_pair's_order": {"agree": 1, "disagree": 0}}, "PBE0-D3(BJ) against ωB97M-V": {"on_each_member's_sign": {"agree": 2, "disagree": 0}, "on_each_pair's_order": {"agree": 1, "disagree": 0}, "mean_difference": 1.3, "mean_absolute_difference_as_percent_of_the_mean_size": 2.2, "mean_absolute_difference_in_changes_between_members_as_percent_of_their_mean_size": 5.8}, "r²SCAN-D4 against ωB97M-V": {"on_each_member's_sign": {"agree": 2, "disagree": 0}, "on_each_pair's_order": {"agree": 1, "disagree": 0}, "mean_difference": 1.15, "mean_absolute_difference_as_percent_of_the_mean_size": 4.6, "mean_absolute_difference_in_changes_between_members_as_percent_of_their_mean_size": 12.0}, "LC-ωPBE-D3(BJ) against ωB97M-V": {"on_each_member's_sign": {"agree": 2, "disagree": 0}, "on_each_pair's_order": {"agree": 1, "disagree": 0}, "mean_difference": 20.4, "mean_absolute_difference_as_percent_of_the_mean_size": 23.7, "mean_absolute_difference_in_changes_between_members_as_percent_of_their_mean_size": 8.0}, "ωB97M-V in C-PCM against ωB97M-V": {"on_each_member's_sign": {"agree": 2, "disagree": 0}, "on_each_pair's_order": {"agree": 1, "disagree": 0}, "mean_difference": -14.6, "mean_absolute_difference_as_percent_of_the_mean_size": 16.9, "mean_absolute_difference_in_changes_between_members_as_percent_of_their_mean_size": 0.6}}}]}